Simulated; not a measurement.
{"material": "I4/mmm Bi₂O₂Se(112) on P4/mmm K₂PdCl₄(201)", "family": "junctions of semiconductors and insulators", "design": {"substrate": "K2PdCl4", "film": "Bi2O2Se", "fit": 1}, "method": "One abrupt interface between two stoichiometric slabs in vacuum, at 0 K, with the film strained to the substrate. Indices are on the axes of each space group's standard setting. Each crystal was relaxed beforehand in r²SCAN+rVV10 in VASP. The learned potential PET-MAD ranked its faces and endings, and with D3 chose the arrangement, and but for magnetic metals and some other magnets set the film's thinning and inner displacements and each slab's far face, which DFT holds as they are. r²SCAN+rVV10 in our DFT code (PAW, 480 eV, dipole correction) relaxed up to 6 Å on each side of the interface, and the same atoms of each slab alone, for up to three pairs of endings. The values are those of the pair with the highest work of separation less the cost of its two cuts, which is the potential's less what the bare slabs gain in DFT. Band edges are those of the unstrained bulk crystals in HSE06, plus any spin–orbit shift, lined up by the atoms' potentials in each slab's middle, and followed to the interface along any field there. The spin–orbit shifts of Bi₂O₂Se are HSE06's own, on that build. They're how far the whole zone's edges move, against the mean potential, when the coupling is turned on. The spin–orbit shifts of K₂PdCl₄ are from r²SCAN in VASP. A bare slab's levels follow its field only until a band edge reaches the Fermi level, but the dipole follows it all the way, as the joined cell's levels do.", "check_against_measurements": {"summary": "The valence offsets were compared with published measurements on 103 pairs, whatever face was measured, and the conduction offsets on 40, many of them derived from measured gaps. They were 0.91 and 0.93 eV off (root mean square). Half of the valence offsets were within 0.38 eV, but 19 missed by over 1 eV, and the worst by 3.9 eV. Sorted afterwards, those with a face that is said to be made neutral by a partly filled plane, or with a warning of a field, did no better than predicting no change, and those with a gap of over 6 eV were about 1.2 eV off. The work and the dipole are unchecked. About a fifth of the library was added after this comparison: most of its magnets, ordered alloys and semimetals, every crystal of over 24 atoms, and those with Pr, Nd or a noble gas.", "properties": {"valence offset": {"bar": "missed, with a mean error in a change of 0.92 eV, against a bar of 0.35 and 1.76 for predicting no change", "least_change_taken_as_resolved": "0.95 eV"}, "conduction offset": {"bar": "missed, with a mean error in a change of 0.70 eV, against a bar of 0.35 and 1.42 for predicting no change", "least_change_taken_as_resolved": "0.95 eV"}}}, "known_limit": "Our DFT code often warns that a k-mesh, which is shifted off Γ, lacks the crystal's symmetry. For 107 bulk crystals with that warning, the HSE06 gaps were within 0.1 eV of VASP's. Its effect on the slabs is untested.", "warnings": ["Nothing tests how far the two crystals would react in time, or whether this interface could be grown. Other faces, endings or oxygen contents can give very different values."], "caution": "Some of these results are doubtful; see the notes after them.", "substrate": {"formula": "K2PdCl4", "space_group": "P4/mmm", "lattice_lengths_A": [7.004, 7.004, 4.011], "face": "(201)", "cells_in_the_ending": 1, "outer_planes_before_relaxing": "KCl₂, Pd at 1.3 Å, K₂Cl₄ at 2.6 Å (the cut goes through a plane of K₂Cl₄, and leaves it partly filled, with KCl₂)", "on_the_relaxed_bare_face": "each element's outermost atom lies at a depth of 0.0 Å for Cl, 0.1 Å for K and 1.3 Å for Pd", "hse06_gap_eV": 3.05, "r2scan_rvv10_gap_without_spin_orbit_coupling_eV": 1.65, "spin_orbit_coupling_included": true, "bare_ionisation_energy_eV": 6.78, "bare_electron_affinity_eV": 3.73}, "film": {"formula": "Bi2O2Se", "space_group": "I4/mmm", "lattice_lengths_A": [3.884, 3.884, 12.224], "face": "(112)", "cells_in_the_ending": 1, "outer_planes_before_relaxing": "Bi, O₂Se at 0.7 Å, Bi at 1.5 Å, Bi at 2.5 Å", "on_the_relaxed_bare_face": "each element's outermost atom lies at a depth of 0.0 Å for Bi, 0.3 Å for Se and 0.4 Å for O", "note": "The lattice lengths are the unstrained crystal's, and the bare levels the strained film's.", "hse06_gap_eV": 0.86, "r2scan_rvv10_gap_without_spin_orbit_coupling_eV": 0.85, "spin_orbit_coupling_included": true, "bare_ionisation_energy_eV": 5.23, "bare_electron_affinity_eV": 4.37}, "fit": "2 cells of Bi₂O₂Se(112) on 1 of K₂PdCl₄(201), with [11-1] along [010], in 74.6 Å² and 139 atoms; the film is strained by +4.5% and −3.1% in the plane and −0.3% along its normal", "values": {"valence_offset_eV": 1.73, "conduction_offset_eV": -0.46, "work_of_separation_J_per_m2": 0.37, "shortest_distance_across_A": 2.72, "interface_dipole_eV": 0.24, "alignment": "straddling (type I), with the lower conduction edge in Bi₂O₂Se and the higher valence edge in Bi₂O₂Se"}, "standard_errors": {}, "definitions": {"valence_offset_eV": "The film's valence edge less the substrate's.", "conduction_offset_eV": "The film's conduction edge less the substrate's.", "work_of_separation_J_per_m2": "The energy to part the interface into two relaxed slabs, with the film still strained.", "shortest_distance_across_A": "The shortest distance between an atom of the substrate and one of the film.", "interface_dipole_eV": "How far joining raises the film's levels against the substrate's, from where a common vacuum level puts them."}, "search": ["the learned potential PET-MAD, with D3's dispersion, relaxed 32 placings, and has a work of separation of 0.43 J/m² for this one", "K₂PdCl₄ ends, before relaxing and in one cell of its face, in KCl₂, Pd at 1.3 Å, K₂Cl₄ at 2.6 Å (the cut goes through a plane of K₂Cl₄, and leaves it partly filled, with KCl₂)", "Bi₂O₂Se ends, before relaxing and in one cell of its face, in Bi, O₂Se at 0.7 Å, Bi at 1.5 Å, Bi at 2.5 Å"], "other_endings": [], "bonding": "shortest distance across 2.72 Å (O–K, the film's atom first); contacts within 1.17 times their covalent radii and 0.7 Å of both atoms' shortest: O–K 2.7 per nm² at 2.72–2.74 Å, Bi–Cl 1.3 per nm² at 2.86 Å", "structure": {"cell_A": [[7.004, 0.0, 0.0], [0.0, 10.65, 0.0], [0.0, 0.0, 56.0]], "symbols": "K Cl Cl Pd Cl Cl K K Cl Cl Pd Cl Cl K K Cl Cl Pd Cl Cl K K Cl Cl Pd Cl Cl K K Cl Cl Pd Cl Cl K K Cl Cl Pd Cl Cl K K Cl Cl Pd Cl Cl K Bi O O Se Bi Bi O O Se Bi Bi O O Se Bi Bi O O Se Bi Bi O O Se Bi Bi O O Se Bi Bi O O Se Bi Bi O O Se Bi Bi O O Se Bi Bi O O Se Bi Bi O O Se Bi Bi O O Se Bi Bi O O Se Bi Bi O O Se Bi Bi O O Se Bi Bi O O Se Bi Bi O O Se Bi Bi O O Se Bi", "substrate_atoms": 49, "positions_from_the_learned_potential_A": [[3.49, 8.86, 7.52], [1.61, 6.54, 7.51], [5.38, 6.55, 7.5], [7.0, 7.6, 8.75], [5.34, 8.73, 9.96], [1.64, 8.73, 9.96], [3.5, 5.93, 10.04], [7.0, 0.78, 10.31], [1.65, 3.36, 10.22], [5.35, 3.36, 10.22], [7.0, 4.45, 11.42], [5.36, 5.57, 12.64], [1.64, 5.57, 12.64], [3.5, 2.99, 12.79], [7.0, 8.27, 12.76], [1.65, 0.35, 12.88], [5.35, 0.35, 12.88], [0.0, 1.44, 14.1], [5.37, 2.51, 15.33], [1.64, 2.51, 15.33], [3.5, 10.58, 15.42], [0.0, 5.25, 15.42], [1.64, 7.99, 15.5], [5.37, 7.99, 15.5], [0.0, 9.06, 16.74], [5.37, 10.14, 17.97], [1.64, 10.14, 17.97], [3.5, 7.55, 18.06], [0.0, 2.23, 18.06], [1.64, 4.97, 18.14], [5.37, 4.97, 18.14], [0.0, 6.04, 19.38], [5.35, 7.12, 20.6], [1.65, 7.13, 20.6], [3.5, 4.55, 20.74], [0.03, 9.86, 20.7], [1.58, 2.0, 20.84], [5.35, 2.01, 20.89], [6.98, 3.07, 22.15], [5.36, 4.17, 23.43], [1.67, 4.1, 23.39], [3.39, 1.23, 23.2], [0.02, 6.75, 23.17], [1.74, 9.26, 23.56], [5.48, 9.39, 23.39], [0.1, 10.49, 24.59], [5.43, 1.22, 25.41], [1.71, 0.96, 25.87], [0.18, 3.59, 26.12], [3.86, 6.26, 48.5], [2.1, 7.55, 48.15], [2.11, 4.97, 48.15], [5.34, 8.92, 48.16], [0.43, 6.26, 47.61], [2.57, 8.92, 46.51], [0.73, 4.94, 45.8], [0.74, 7.58, 45.8], [4.25, 6.26, 45.79], [6.02, 8.92, 45.16], [1.31, 6.25, 43.96], [6.55, 7.58, 43.28], [6.55, 4.93, 43.27], [3.05, 8.92, 43.28], [4.8, 6.27, 42.58], [0.13, 8.91, 41.47], [5.37, 4.92, 40.78], [5.37, 7.59, 40.78], [1.87, 6.26, 40.78], [3.62, 8.93, 40.08], [5.96, 6.25, 38.97], [4.2, 7.58, 38.28], [4.2, 4.93, 38.28], [0.69, 8.92, 38.29], [2.44, 6.27, 37.58], [4.78, 8.91, 36.47], [3.02, 4.92, 35.78], [3.02, 7.59, 35.78], [6.52, 6.26, 35.79], [1.26, 8.93, 35.09], [3.6, 6.25, 33.97], [1.84, 7.58, 33.28], [1.84, 4.93, 33.28], [5.34, 8.92, 33.29], [0.14, 6.25, 32.63], [2.39, 8.95, 31.38], [0.64, 4.94, 30.75], [0.65, 7.58, 30.78], [4.14, 6.23, 30.77], [5.82, 8.93, 30.11], [0.96, 6.3, 28.99], [6.27, 7.55, 28.45], [6.31, 4.96, 28.34], [2.98, 3.6, 28.33], [4.52, 6.28, 28.07], [3.86, 0.94, 48.5], [2.1, 2.22, 48.15], [2.11, 10.3, 48.15], [5.34, 3.6, 48.16], [0.43, 0.93, 47.61], [2.57, 3.6, 46.51], [0.73, 10.26, 45.8], [0.74, 2.25, 45.8], [4.25, 0.93, 45.79], [6.02, 3.6, 45.16], [1.31, 0.93, 43.96], [6.55, 2.26, 43.28], [6.55, 10.26, 43.27], [3.05, 3.59, 43.28], [4.8, 0.94, 42.58], [0.13, 3.59, 41.47], [5.37, 10.24, 40.78], [5.37, 2.27, 40.78], [1.87, 0.93, 40.78], [3.62, 3.61, 40.08], [5.96, 0.93, 38.97], [4.2, 2.26, 38.28], [4.2, 10.26, 38.28], [0.69, 3.59, 38.29], [2.44, 0.94, 37.58], [4.78, 3.59, 36.47], [3.02, 10.24, 35.78], [3.02, 2.27, 35.78], [6.52, 0.93, 35.79], [1.26, 3.61, 35.09], [3.6, 0.93, 33.97], [1.84, 2.26, 33.28], [1.84, 10.26, 33.28], [5.34, 3.59, 33.29], [0.12, 0.94, 32.62], [2.39, 3.56, 31.33], [0.64, 10.25, 30.78], [0.64, 2.26, 30.76], [4.1, 0.95, 30.85], [5.86, 3.58, 30.04], [0.96, 0.89, 28.9], [6.29, 2.22, 28.37], [6.26, 10.28, 28.44], [3.02, 8.9, 28.4], [4.51, 0.89, 28.01]], "relaxed_positions_A": [[3.49, 8.86, 7.52], [1.61, 6.54, 7.51], [5.38, 6.55, 7.5], [7.0, 7.6, 8.75], [5.34, 8.73, 9.96], [1.64, 8.73, 9.96], [3.5, 5.93, 10.04], [7.0, 0.78, 10.31], [1.65, 3.36, 10.22], [5.35, 3.36, 10.22], [7.0, 4.45, 11.42], [5.36, 5.57, 12.64], [1.64, 5.57, 12.64], [3.5, 2.99, 12.79], [7.0, 8.27, 12.76], [1.65, 0.35, 12.88], [5.35, 0.35, 12.88], [0.0, 1.44, 14.1], [5.37, 2.51, 15.33], [1.64, 2.51, 15.33], [3.5, 10.58, 15.42], [0.0, 5.25, 15.42], [1.64, 7.99, 15.5], [5.37, 7.99, 15.5], [0.0, 9.06, 16.74], [5.37, 10.14, 17.97], [1.64, 10.14, 17.97], [3.5, 7.55, 18.06], [0.0, 2.23, 18.06], [1.64, 4.97, 18.14], [5.37, 4.97, 18.14], [0.0, 6.04, 19.38], [5.36, 7.13, 20.58], [1.65, 7.12, 20.59], [3.5, 4.55, 20.76], [0.05, 9.87, 20.72], [1.59, 2.01, 20.82], [5.36, 2.02, 20.85], [6.99, 3.08, 22.12], [5.36, 4.16, 23.37], [1.65, 4.1, 23.37], [3.41, 1.26, 23.22], [0.01, 6.77, 23.19], [1.75, 9.28, 23.48], [5.47, 9.42, 23.33], [0.11, 10.52, 24.51], [5.47, 1.22, 25.38], [1.71, 0.96, 25.8], [0.18, 3.58, 26.2], [3.86, 6.27, 48.53], [2.1, 7.55, 48.18], [2.11, 4.98, 48.17], [5.34, 8.92, 48.18], [0.43, 6.26, 47.63], [2.58, 8.92, 46.53], [0.74, 4.94, 45.82], [0.74, 7.58, 45.82], [4.25, 6.26, 45.81], [6.02, 8.92, 45.18], [1.31, 6.26, 43.99], [6.55, 7.59, 43.3], [6.55, 4.93, 43.3], [3.05, 8.92, 43.31], [4.8, 6.27, 42.6], [0.13, 8.92, 41.49], [5.37, 4.92, 40.8], [5.37, 7.6, 40.8], [1.87, 6.26, 40.81], [3.62, 8.93, 40.11], [5.96, 6.26, 38.99], [4.2, 7.59, 38.3], [4.2, 4.93, 38.3], [0.69, 8.92, 38.31], [2.44, 6.27, 37.61], [4.78, 8.92, 36.49], [3.02, 4.92, 35.8], [3.02, 7.6, 35.8], [6.52, 6.26, 35.81], [1.27, 8.93, 35.11], [3.6, 6.26, 33.99], [1.84, 7.59, 33.31], [1.84, 4.93, 33.3], [5.34, 8.92, 33.31], [0.13, 6.26, 32.68], [2.38, 8.94, 31.4], [0.63, 4.94, 30.78], [0.65, 7.59, 30.82], [4.1, 6.23, 30.77], [5.83, 8.93, 30.14], [0.96, 6.29, 29.02], [6.27, 7.55, 28.47], [6.3, 4.97, 28.37], [2.94, 3.62, 28.33], [4.53, 6.3, 28.08], [3.86, 0.94, 48.53], [2.1, 2.22, 48.18], [2.11, 10.3, 48.17], [5.34, 3.6, 48.18], [0.43, 0.94, 47.63], [2.58, 3.6, 46.53], [0.74, 10.26, 45.82], [0.74, 2.25, 45.82], [4.25, 0.93, 45.81], [6.02, 3.6, 45.18], [1.31, 0.93, 43.99], [6.55, 2.26, 43.3], [6.55, 10.26, 43.3], [3.05, 3.6, 43.31], [4.8, 0.95, 42.6], [0.13, 3.59, 41.49], [5.37, 10.25, 40.8], [5.37, 2.27, 40.8], [1.87, 0.93, 40.81], [3.62, 3.61, 40.11], [5.96, 0.93, 38.99], [4.2, 2.26, 38.3], [4.2, 10.26, 38.3], [0.69, 3.6, 38.31], [2.44, 0.95, 37.61], [4.78, 3.59, 36.49], [3.02, 10.25, 35.8], [3.02, 2.27, 35.8], [6.52, 0.93, 35.81], [1.27, 3.61, 35.11], [3.6, 0.93, 33.99], [1.84, 2.26, 33.31], [1.84, 10.26, 33.3], [5.34, 3.6, 33.31], [0.13, 0.95, 32.66], [2.38, 3.57, 31.36], [0.64, 10.25, 30.8], [0.63, 2.26, 30.78], [4.08, 0.96, 30.85], [5.86, 3.59, 30.07], [0.94, 0.9, 28.94], [6.28, 2.22, 28.4], [6.24, 10.29, 28.46], [3.01, 8.89, 28.4], [4.5, 0.89, 28.05]], "largest_force_eV_per_A": 0.055}, "notes_on_the_results": {"warnings": ["K₂PdCl₄'s bare levels, and so the dipole, are those of its partly filled plane, and may be far from a real surface's. So may the line-up, where the crystals hardly bond.", "The comparison with measurements had no search of the whole zone, and took every spin–orbit shift from r²SCAN, so it doesn't test how the edges of Bi₂O₂Se are found here."]}, "run_times": ["structure search with the learned potential PET-MAD and D3 (139 atoms): 427 s on 16 vCPUs (AMD EPYC).", "r²SCAN+rVV10 potentials and edges of a bulk crystal in our DFT code, 2 runs (5 to 7 atoms): 5 to 6 s each on 16 vCPUs (AMD EPYC, Intel Xeon).", "HSE06 band edges of a bulk crystal in our DFT code, 2 runs (5 to 7 atoms): 6 s each on 16 vCPUs (AMD EPYC).", "r²SCAN+rVV10 relaxation of a slab in our DFT code, 3 runs (49 to 139 atoms): 35 to 291 s each on 16 vCPUs (AMD EPYC).", "r²SCAN+rVV10 single point of a slab in our DFT code, 3 runs (49 to 139 atoms): 24 to 192 s each on 16 vCPUs (AMD EPYC).", "HSE06 band edges of K₂PdCl₄, at listed points and over the zone, in our DFT code (7 atoms): 13 s on 16 vCPUs (AMD EPYC).", "HSE06 band edges of Bi₂O₂Se, at listed points and over the zone, in our DFT code (5 atoms): 14 s on 16 vCPUs (AMD EPYC).", "HSE06 band edges of Bi₂O₂Se over the zone, without and with spin–orbit coupling, each started from r²SCAN, in our DFT code (5 atoms): 34 s on 16 vCPUs (Intel Xeon)."]}